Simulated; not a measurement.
{"formula": "V12As7", "space_group": "P-6", "property": "Bader charges", "method": {"name": "r²SCAN, with Bader's analysis of the density", "program": "our DFT code", "known_error": "In our tests on over 100 crystals, our DFT code's and VASP's mean charges of an element differed by 0.01 e in the median, and by about 0.3 e at most, in perchlorates, where our DFT code's match a calculation with all the electrons."}, "notes": ["Sites are numbered by element in the order of the structure's list, and are given only where an element's atoms differ by 0.05 e or more.", "A Bader charge is not an oxidation state: in a salt it's usually smaller, and in an alloy it also counts how the atoms share the space.", "Our own script averages the atoms' charges, and gives any maximum of the density on a bond between two like atoms of a non-metal or metalloid to those atoms.", "Electrons between the atoms, as in an electride, count as an atom's unless the density has a maximum there.", "The remaining notes are on the crystal's structure and ground state.", "r²SCAN can give a metal moments that are too large, or that the real one lacks, and can choose the wrong order."], "values": {"mean_charges_e": {"V": 0.85, "As": -1.46}, "charges_of_unlike_sites_e": {"V1": 0.69, "V2": 0.95, "V3": 0.89, "V4": 0.88, "As1": -1.64, "As2": -1.41, "As3": -1.45}, "mean_basin_volumes_Å3": {"V": 11.3, "As": 19.8}}, "structure": {"cell": {"a": 9.712, "c": 3.351}, "sites": [["V", "3j", 0.0097, 0.2623, 0], ["V", "3j", 0.1299, 0.6248, 0], ["V", "3k", 0.1949, 0.1947, 0.5], ["V", "3k", 0.5002, 0.1328, 0.5], ["As", "1a", 0, 0, 0], ["As", "3j", 0.4428, 0.2903, 0], ["As", "3k", 0.1717, 0.4613, 0.5]], "relaxed_in": "r²SCAN", "starting_structure": "a guess, made by putting other elements into another crystal's structure, and relaxing or resizing it with learned potentials"}, "ground_state": {"method": "r²SCAN", "program": "our DFT code", "energy_above_hull_meV_per_atom": 44, "magnetic_order": "ferrimagnetic"}, "run_times": {"this_property": ["Our DFT code, r²SCAN single point with Bader charges (19 atoms, 375 k-points, spin-polarised): 75 s on 16 vCPUs (AMD EPYC)."]}}